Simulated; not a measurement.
{"material": "I4/mmm TiAl₃(112) on 4H SiC(11-20)", "family": "metals on semiconductors and insulators", "design": {"substrate": "SiC 4H", "film": "TiAl3", "fit": 1}, "method": "One abrupt interface between two stoichiometric slabs in vacuum, at 0 K, with the film strained to the substrate. Indices are on the axes of each space group's standard setting. Each crystal was relaxed beforehand in r²SCAN+rVV10 in VASP. The learned potential PET-MAD ranked its faces and endings, and with D3 chose the arrangement, and but for magnetic metals and some other magnets set the film's thinning and inner displacements and each slab's far face, which DFT holds as they are. r²SCAN+rVV10 in our DFT code (PAW, 480 eV, dipole correction) relaxed up to 6 Å on each side of the interface, and the same atoms of each slab alone, for up to three pairs of endings. The values are those of the pair with the highest work of separation less the cost of its two cuts, which is the potential's less what the bare slabs gain in DFT. Band edges are those of the unstrained bulk crystals in HSE06, plus any spin–orbit shift from r²SCAN in VASP, lined up by the atoms' potentials in each slab's middle, and followed to the interface along any field there.", "check_against_measurements": {"summary": "The barriers were compared with published measurements on 249 pairs, whatever face was measured and with a pair's two barriers related by its measured gap, and were 0.45 eV off for electrons and 0.53 for holes (root mean square), with the largest misses on wide gaps. Their differences between two substrates under one metal beat predicting none, though for electrons only narrowly without the gaps of over 5 eV, but those between two metals on one substrate didn't: they were 0.44 eV off against 0.38, though 70% of those measured at 0.2 eV or more had the right sign. The works were compared with those of 62 pairs, mostly from liquid drops on ceramics or glass and then raised by 28% (the median by which the solid metals' calculated surface energies exceed their liquids' measured surface tensions), and were 0.76 J/m² too high on average, most of all on nitrides, SiC and diamond, and their differences were worse than predicting none (1.04 against 0.54 J/m²). The dipole is unchecked. Where two metals' barriers were calculated to differ by 0.65 eV or more, the measured difference was typically a third of that, so a ranking of metals is the calculation's, and may not hold in real contacts. The 25 electron barriers that were calculated at 0.6 eV or less, with 1.5 eV or more for holes, were 0.5 eV too low on average. About a fifth of the library was added after this comparison: most of its magnets, ordered alloys and semimetals, every crystal of over 24 atoms, and those with Pr, Nd or a noble gas. Eleven electron barriers with those metals, seven of them Cr's, were then 0.77 eV off, or 0.43 without Cr on BN, which was 2.2 eV too low. Three more were stopped unfinished.", "properties": {"electron barrier": {"bar": "missed, with an error in a change of substrate of 0.63 eV, against a bar of 0.40 and 1.31 for predicting no change", "least_change_taken_as_resolved": "0.65 eV"}, "hole barrier": {"bar": "missed, with an error in a change of substrate of 0.80 eV, against a bar of 0.40 and 1.71 for predicting no change", "least_change_taken_as_resolved": "0.8 eV"}}, "failed": {"a barrier's change between two metals on one substrate": "an error of 0.44 eV, against a bar of 0.40 and 0.38 for predicting no change", "work of separation": "an error in a change of 1.04 J/m², against a bar of 0.45 and 0.54 for predicting no change"}}, "known_limit": "Against measurements of liquid metals on crystals with a gap, this method's works of separation did worse than predicting no change. They are those of ideal, clean faces, and can be many times the measured ones, above all on diamond, SiC and nitrides.", "warnings": ["Nothing tests how far the two crystals would react in time, or whether this interface could be grown. Other faces, endings or oxygen contents can give very different values."], "substrate": {"formula": "SiC", "space_group": "P6_3mc (4H)", "lattice_lengths_A": [3.074, 3.074, 10.063], "face": "(11-20)", "cells_in_the_ending": 1, "outer_planes_before_relaxing": "Si₄C₄, Si₄C₄ at 1.5 Å", "on_the_relaxed_bare_face": "each element's outermost atom lies at a depth of 0.0 Å for C and 0.2 Å for Si", "hse06_gap_eV": 3.14, "r2scan_rvv10_gap_without_spin_orbit_coupling_eV": 2.57, "spin_orbit_coupling_included": false, "bare_ionisation_energy_eV": 6.57, "bare_electron_affinity_eV": 3.43}, "film": {"formula": "TiAl3", "space_group": "I4/mmm", "lattice_lengths_A": [3.816, 3.816, 8.548], "face": "(112)", "cells_in_the_ending": 1, "outer_planes_before_relaxing": "TiAl₃, TiAl₃ at 2.3 Å", "on_the_relaxed_bare_face": "each element's outermost atom lies at a depth of 0.0 Å for Al and 0.2 Å for Ti", "note": "The lattice lengths are the unstrained crystal's, and the bare levels the strained film's.", "bare_work_function_eV": 4.24}, "fit": "2 cells of TiAl₃(112) on 1 of SiC(11-20), with [1-10] along [1-100], in 53.6 Å² and 144 atoms; the film is strained by −0.5% and −1.3% in the plane and +0.2% along its normal", "values": {"electron_barrier_eV": 1.64, "hole_barrier_eV": 1.5, "work_of_separation_J_per_m2": 3.0, "shortest_distance_across_A": 2.06, "interface_dipole_eV": -0.82}, "standard_errors": {}, "definitions": {"electron_barrier_eV": "The substrate's conduction edge less the Fermi level.", "hole_barrier_eV": "The Fermi level less the substrate's valence edge.", "work_of_separation_J_per_m2": "The energy to part the interface into two relaxed slabs, with the film still strained.", "shortest_distance_across_A": "The shortest distance between an atom of the substrate and one of the film.", "interface_dipole_eV": "How far joining raises the film's levels against the substrate's, from where a common vacuum level puts them."}, "search": ["the learned potential PET-MAD, with D3's dispersion, relaxed 32 placings, and has a work of separation of 3.15 J/m² for this one", "SiC ends, before relaxing and in one cell of its face, in Si₄C₄, Si₄C₄ at 1.5 Å", "TiAl₃ ends, before relaxing and in one cell of its face, in TiAl₃, TiAl₃ at 2.3 Å"], "other_endings": [], "bonding": "shortest distance across 2.06 Å (Al–C, the film's atom first); contacts within 1.17 times their covalent radii and 0.7 Å of both atoms' shortest: Al–C 3.7 per nm² at 2.06 Å, Ti–C 3.7 per nm² at 2.08 Å, Al–Si 11.2 per nm² at 2.54–2.64 Å, Ti–Si 7.5 per nm² at 2.71–2.73 Å", "structure": {"cell_A": [[5.324, 0.0, 0.0], [0.0, 10.063, 0.0], [0.0, 0.0, 44.8]], "symbols": "Si Si Si Si C C C C Si Si Si Si C C C C Si Si Si Si C C C C Si Si Si Si C C C C Si Si Si Si C C C C Si Si Si Si C C C C Si Si Si Si C C C C Si Si Si Si C C C C Si Si Si Si C C C C Si Si Si Si C C C C Si Si Si Si C C C C Si Si Si Si C C C C Ti Al Al Al Ti Al Al Al Ti Al Al Al Ti Al Al Al Ti Al Al Al Ti Al Al Al Ti Al Al Al Ti Al Al Al Ti Al Al Al Ti Al Al Al Ti Al Al Al Ti Al Al Al", "substrate_atoms": 96, "positions_from_the_learned_potential_A": [[2.85, 0.12, 7.44], [2.47, 5.15, 7.44], [1.08, 2.62, 7.47], [4.24, 7.65, 7.47], [2.64, 1.85, 7.2], [2.68, 6.88, 7.2], [0.9, 4.35, 7.28], [4.42, 9.38, 7.28], [0.02, 10.05, 8.72], [5.3, 5.02, 8.71], [3.54, 2.51, 8.69], [1.78, 7.54, 8.69], [5.3, 1.87, 8.73], [0.02, 6.9, 8.74], [3.55, 4.39, 8.73], [1.77, 9.42, 8.73], [2.67, 10.06, 10.3], [2.65, 5.03, 10.3], [0.88, 2.52, 10.3], [4.44, 7.55, 10.3], [2.66, 1.89, 10.27], [2.66, 6.92, 10.27], [0.87, 4.41, 10.28], [4.45, 9.44, 10.29], [0.0, 10.06, 11.82], [5.32, 5.03, 11.82], [3.55, 2.51, 11.82], [1.78, 7.54, 11.82], [5.32, 1.88, 11.82], [0.0, 6.91, 11.82], [3.55, 4.41, 11.82], [1.78, 9.44, 11.82], [2.66, 10.06, 13.36], [2.66, 5.03, 13.36], [0.89, 2.52, 13.36], [4.44, 7.55, 13.36], [2.66, 1.88, 13.36], [2.66, 6.92, 13.36], [0.89, 4.41, 13.36], [4.44, 9.44, 13.36], [0.0, 10.06, 14.89], [0.0, 5.03, 14.89], [3.55, 2.52, 14.89], [1.77, 7.55, 14.89], [0.0, 1.88, 14.89], [0.0, 6.92, 14.89], [3.55, 4.41, 14.89], [1.77, 9.44, 14.89], [2.66, 10.06, 16.43], [2.66, 5.03, 16.43], [0.89, 2.52, 16.43], [4.44, 7.55, 16.43], [2.66, 1.88, 16.43], [2.66, 6.92, 16.43], [0.89, 4.41, 16.43], [4.44, 9.44, 16.43], [0.0, 10.06, 17.97], [0.0, 5.03, 17.97], [3.55, 2.52, 17.97], [1.77, 7.55, 17.97], [0.0, 1.88, 17.97], [0.0, 6.92, 17.97], [3.55, 4.41, 17.97], [1.77, 9.44, 17.97], [2.66, 10.06, 19.51], [2.66, 5.03, 19.51], [0.89, 2.51, 19.5], [4.43, 7.55, 19.5], [2.67, 1.88, 19.5], [2.66, 6.91, 19.5], [0.89, 4.41, 19.5], [4.43, 9.44, 19.5], [5.32, 10.06, 21.03], [0.0, 5.03, 21.03], [3.56, 2.51, 21.03], [1.76, 7.54, 21.03], [0.01, 1.88, 21.04], [5.31, 6.91, 21.04], [3.56, 4.4, 21.04], [1.77, 9.44, 21.05], [2.65, 10.06, 22.6], [2.68, 5.02, 22.6], [0.91, 2.51, 22.58], [4.42, 7.54, 22.58], [2.66, 1.86, 22.57], [2.66, 6.89, 22.57], [0.92, 4.39, 22.56], [4.4, 9.43, 22.56], [0.03, 0.03, 24.01], [5.29, 5.06, 24.01], [3.64, 2.53, 24.02], [1.69, 7.56, 24.02], [0.05, 1.88, 24.07], [5.28, 6.91, 24.07], [3.58, 4.37, 24.07], [1.75, 9.4, 24.07], [2.66, 4.62, 37.49], [0.0, 4.44, 37.6], [1.37, 2.05, 37.55], [3.96, 2.04, 37.56], [0.0, 6.03, 35.3], [2.66, 6.06, 35.24], [4.0, 3.52, 35.27], [1.33, 3.52, 35.27], [2.66, 2.45, 32.99], [5.32, 2.45, 32.99], [1.33, 4.96, 32.99], [3.99, 4.97, 32.99], [5.32, 3.88, 30.7], [2.66, 3.88, 30.7], [4.0, 6.4, 30.7], [1.33, 6.4, 30.7], [2.62, 5.32, 28.38], [5.3, 5.32, 28.46], [1.29, 2.8, 28.47], [3.96, 2.82, 28.42], [5.18, 1.68, 26.13], [2.54, 1.82, 26.22], [3.88, 4.32, 26.12], [1.19, 4.21, 26.21], [2.66, 9.66, 37.49], [0.0, 9.47, 37.6], [1.37, 7.08, 37.55], [3.96, 7.08, 37.56], [0.0, 1.0, 35.3], [2.66, 1.03, 35.24], [4.0, 8.55, 35.27], [1.33, 8.56, 35.27], [2.66, 7.48, 32.99], [5.32, 7.48, 32.99], [1.33, 10.0, 32.99], [3.99, 10.0, 32.99], [5.32, 8.91, 30.7], [2.66, 8.92, 30.7], [4.0, 1.37, 30.7], [1.33, 1.37, 30.7], [2.7, 0.29, 28.38], [0.03, 0.29, 28.46], [1.37, 7.85, 28.42], [4.04, 7.83, 28.46], [0.14, 6.72, 26.13], [2.79, 6.85, 26.22], [4.13, 9.24, 26.21], [1.45, 9.35, 26.13]], "relaxed_positions_A": [[2.85, 0.12, 7.44], [2.47, 5.15, 7.44], [1.08, 2.62, 7.47], [4.24, 7.65, 7.47], [2.64, 1.85, 7.2], [2.68, 6.88, 7.2], [0.9, 4.35, 7.28], [4.42, 9.38, 7.28], [0.02, 10.05, 8.72], [5.3, 5.02, 8.71], [3.54, 2.51, 8.69], [1.78, 7.54, 8.69], [5.3, 1.87, 8.73], [0.02, 6.9, 8.74], [3.55, 4.39, 8.73], [1.77, 9.42, 8.73], [2.67, 10.06, 10.3], [2.65, 5.03, 10.3], [0.88, 2.52, 10.3], [4.44, 7.55, 10.3], [2.66, 1.89, 10.27], [2.66, 6.92, 10.27], [0.87, 4.41, 10.28], [4.45, 9.44, 10.29], [0.0, 10.06, 11.82], [5.32, 5.03, 11.82], [3.55, 2.51, 11.82], [1.78, 7.54, 11.82], [5.32, 1.88, 11.82], [0.0, 6.91, 11.82], [3.55, 4.41, 11.82], [1.78, 9.44, 11.82], [2.66, 10.06, 13.36], [2.66, 5.03, 13.36], [0.89, 2.52, 13.36], [4.44, 7.55, 13.36], [2.66, 1.88, 13.36], [2.66, 6.92, 13.36], [0.89, 4.41, 13.36], [4.44, 9.44, 13.36], [0.0, 10.06, 14.89], [0.0, 5.03, 14.89], [3.55, 2.52, 14.89], [1.77, 7.55, 14.89], [0.0, 1.88, 14.89], [0.0, 6.92, 14.89], [3.55, 4.41, 14.89], [1.77, 9.44, 14.89], [2.66, 10.06, 16.43], [2.66, 5.03, 16.43], [0.89, 2.52, 16.43], [4.44, 7.55, 16.43], [2.66, 1.88, 16.43], [2.66, 6.92, 16.43], [0.89, 4.41, 16.43], [4.44, 9.44, 16.43], [0.0, 10.06, 17.97], [0.0, 5.03, 17.97], [3.55, 2.52, 17.97], [1.77, 7.55, 17.97], [0.0, 1.88, 17.97], [0.0, 6.92, 17.97], [3.55, 4.41, 17.97], [1.77, 9.44, 17.97], [2.66, 10.06, 19.51], [2.67, 5.03, 19.51], [0.89, 2.51, 19.5], [4.43, 7.54, 19.5], [2.67, 1.88, 19.51], [2.66, 6.91, 19.51], [0.89, 4.4, 19.5], [4.43, 9.44, 19.5], [5.32, 10.06, 21.04], [0.01, 5.03, 21.04], [3.57, 2.51, 21.04], [1.76, 7.54, 21.04], [0.02, 1.88, 21.04], [5.31, 6.91, 21.04], [3.56, 4.4, 21.05], [1.76, 9.43, 21.05], [2.63, 10.05, 22.61], [2.69, 5.02, 22.61], [0.92, 2.51, 22.58], [4.4, 7.54, 22.58], [2.67, 1.86, 22.58], [2.65, 6.89, 22.58], [0.94, 4.39, 22.56], [4.39, 9.42, 22.56], [-0.0, 0.02, 24.03], [5.33, 5.05, 24.03], [3.64, 2.52, 24.04], [1.68, 7.56, 24.04], [0.05, 1.87, 24.06], [5.27, 6.9, 24.06], [3.61, 4.36, 24.07], [1.71, 9.4, 24.07], [2.66, 4.66, 37.54], [0.0, 4.48, 37.65], [1.37, 2.08, 37.6], [3.96, 2.08, 37.6], [0.0, 6.06, 35.34], [2.66, 6.1, 35.28], [4.0, 3.56, 35.32], [1.33, 3.56, 35.32], [2.66, 2.48, 33.03], [5.32, 2.48, 33.03], [1.33, 5.0, 33.03], [3.99, 5.0, 33.04], [5.32, 3.92, 30.75], [2.66, 3.92, 30.75], [4.0, 6.43, 30.75], [1.33, 6.43, 30.75], [2.63, 5.36, 28.41], [5.3, 5.35, 28.47], [1.3, 2.83, 28.51], [3.96, 2.85, 28.44], [5.21, 1.73, 26.13], [2.56, 1.86, 26.24], [3.86, 4.36, 26.12], [1.19, 4.27, 26.24], [2.66, 9.69, 37.54], [0.0, 9.51, 37.65], [1.37, 7.11, 37.6], [3.96, 7.11, 37.6], [0.0, 1.03, 35.34], [2.66, 1.06, 35.28], [4.0, 8.59, 35.32], [1.33, 8.59, 35.32], [2.66, 7.51, 33.03], [5.32, 7.52, 33.03], [1.33, 10.03, 33.03], [3.99, 10.03, 33.04], [5.32, 8.95, 30.75], [2.66, 8.95, 30.75], [4.0, 1.4, 30.75], [1.33, 1.4, 30.75], [2.7, 0.33, 28.41], [0.03, 0.32, 28.47], [1.36, 7.89, 28.44], [4.03, 7.86, 28.51], [0.11, 6.76, 26.13], [2.76, 6.9, 26.24], [4.13, 9.3, 26.24], [1.47, 9.4, 26.12]], "largest_force_eV_per_A": 0.016}, "run_times": ["structure search with the learned potential PET-MAD and D3 (144 atoms): 347 s on 16 vCPUs (Intel Xeon).", "r²SCAN+rVV10 potentials and edges of a bulk crystal in our DFT code (8 atoms): 9 s on 16 vCPUs (AMD EPYC).", "HSE06 band edges of a bulk crystal in our DFT code (8 atoms): 6 s on 16 vCPUs (AMD EPYC).", "r²SCAN+rVV10 relaxation of a slab in our DFT code, 3 runs (48 to 144 atoms): 81 to 310 s each on 16 vCPUs (AMD EPYC, Intel Xeon).", "r²SCAN+rVV10 single point of a slab in our DFT code, 3 runs (48 to 144 atoms): 55 to 359 s each on 16 vCPUs (AMD EPYC, Intel Xeon)."]}